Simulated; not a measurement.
{"series": "Light impurities in ε-TaN, at Ta vacancies", "what_changes": "the guest", "about": "These values are gathered from the members' own records, and the series may have further members that aren't given here. A pair of members is compared in the methods that have both. The methods disagree on it if two put it in opposite orders, each by more than any stated margin, and it's otherwise too close to tell if one is within that margin. Signs are counted likewise. A percentage is null where the mean size is within the margin. Agreement between methods doesn't show that they're right.", "quantities": [{"quantity": "the static solution energy from the guest's element, with the removed atom going to its own pure element, in eV", "methods_and_checks": ["Calculated in VASP, in an ideal crystal, at r²SCAN's structures, which began from learned potentials' searches. The other methods are single points. We found no sound measurement for this sort of guest and host, so these values are unchecked."], "members": [{"member": "H", "note": "The guest's element is taken as H₂ gas. Ta has 2 kinds of site, and its lowest vacancy found is on the Wyckoff site 2d with or without the guest. Its own record lists a doubt.", "r²SCAN+rVV10": 2.91, "PBEsol": 2.81, "RPBE": 2.3}, {"member": "He", "note": "The guest's element is taken as He gas. Ta has 2 kinds of site, and its lowest vacancy found is on the Wyckoff site 2d with or without the guest. Its own record lists a doubt.", "PBEsol": 4.17, "RPBE": 3.61}, {"member": "B", "note": "The guest's element is taken as α-rhombohedral B. Ta has 2 kinds of site, and its lowest vacancy found is on the Wyckoff site 2d alone, and on the site 1a with the guest, so the binding energy includes that move. Its own record lists a doubt.", "r²SCAN+rVV10": 4.32, "PBEsol": 3.93, "RPBE": 3.71}, {"member": "C", "note": "The guest's element is taken as diamond, which is not its standard state. In the lowest interstitial at least one of the host's atoms has left its own site, which may take a high barrier. The values assume that such an atom stays near, though it may go off altogether and leave the guest with a vacancy. By the quicker settings, the guest in the undisturbed crystal lies about 2.0 eV higher, and would have a higher solution energy, a stronger binding to vacancies and perhaps a lower barrier, by up to that much. Ta has 2 kinds of site, and its lowest vacancy found is on the Wyckoff site 2d alone, and on the site 1a with the guest, so the binding energy includes that move. That vacancy isn't a plain one: with the guest a host atom leaves its site. The guest is hardly bound, or repelled, at the places tried near that vacancy, and one further off may bind it more. Its own record lists a doubt.", "r²SCAN": 5.91, "r²SCAN+rVV10": 6.06, "PBEsol": 5.73, "RPBE": 5.16}, {"member": "O", "note": "The guest's element is taken as O₂ gas. Ta has 2 kinds of site, and its lowest vacancy found is on the Wyckoff site 2d with or without the guest. Its own record lists a doubt.", "r²SCAN+rVV10": 0.65, "PBEsol": 0.83, "RPBE": 0.5}, {"member": "F", "note": "The guest's element is taken as F₂ gas. Ta has 2 kinds of site, and its lowest vacancy found is on the Wyckoff site 2d with or without the guest. Its own record lists a doubt.", "r²SCAN+rVV10": 0.2, "PBEsol": 0.61, "RPBE": 0.25}, {"member": "P", "note": "The guest's element is taken as P₂ gas, which is not its standard state. Ta has 2 kinds of site, and its lowest vacancy found is on the Wyckoff site 2d alone, and on the site 1a with the guest, so the binding energy includes that move. Its own record lists a doubt.", "r²SCAN+rVV10": 3.22, "PBEsol": 2.63, "RPBE": 3.26}, {"member": "S", "note": "The guest's element is taken as S₂ gas, which is not its standard state. Ta has 2 kinds of site, and its lowest vacancy found is on the Wyckoff site 2d alone, and on the site 1a with the guest, so the binding energy includes that move. Its own record lists a doubt.", "r²SCAN": 4.9, "r²SCAN+rVV10": 4.76, "PBEsol": 4.16, "RPBE": 4.58}, {"member": "Cl", "note": "The guest's element is taken as Cl₂ gas. Ta has 2 kinds of site, and its lowest vacancy found is on the Wyckoff site 2d alone, and on the site 1a with the guest, so the binding energy includes that move. Its own record lists a doubt.", "r²SCAN": 6.15, "r²SCAN+rVV10": 6.07, "PBEsol": 5.79, "RPBE": 5.93}, {"member": "Ar", "note": "The guest's element is taken as Ar gas. Ta has 2 kinds of site, and its lowest vacancy found is on the Wyckoff site 2d alone, and on the site 1a with the guest, so the binding energy includes that move. Its own record lists a doubt.", "r²SCAN": 9.23, "r²SCAN+rVV10": 9.16, "PBEsol": 8.69, "RPBE": 8.92}, {"member": "Br", "note": "The guest's element is taken as Br₂ gas, which is not its standard state. Ta has 2 kinds of site, and its lowest vacancy found is on the Wyckoff site 2d alone, and on the site 1a with the guest, so the binding energy includes that move. Its own record lists a doubt.", "r²SCAN": 7.3, "r²SCAN+rVV10": 7.16, "PBEsol": 6.65, "RPBE": 7.0}, {"member": "I", "note": "The guest's element is taken as I₂ gas, which is not its standard state. Ta has 2 kinds of site, and its lowest vacancy found is on the Wyckoff site 2d alone, and on the site 1a with the guest, so the binding energy includes that move. Its own record lists a doubt.", "r²SCAN": 8.34, "r²SCAN+rVV10": 8.08, "PBEsol": 7.23, "RPBE": 7.9}]}, {"quantity": "the static binding energy of an interstitial guest to the vacancy, positive where they attract, in eV", "methods_and_checks": ["Calculated in VASP, in an ideal crystal, at r²SCAN's structures, which began from learned potentials' searches. The other methods are single points. We found no sound measurement for this sort of guest and host, so these values are unchecked."], "members": [{"member": "H", "note": "Ta has 2 kinds of site, and its lowest vacancy found is on the Wyckoff site 2d with or without the guest. Its own record lists a doubt.", "r²SCAN+rVV10": 1.31, "PBEsol": 1.25, "RPBE": 1.2}, {"member": "He", "note": "Ta has 2 kinds of site, and its lowest vacancy found is on the Wyckoff site 2d with or without the guest. Its own record lists a doubt.", "PBEsol": 3.88, "RPBE": 3.89}, {"member": "B", "note": "Ta has 2 kinds of site, and its lowest vacancy found is on the Wyckoff site 2d alone, and on the site 1a with the guest, so the binding energy includes that move. Its own record lists a doubt.", "r²SCAN+rVV10": 2.47, "PBEsol": 2.66, "RPBE": 1.85}, {"member": "C", "note": "In the lowest interstitial at least one of the host's atoms has left its own site, which may take a high barrier. The values assume that such an atom stays near, though it may go off altogether and leave the guest with a vacancy. By the quicker settings, the guest in the undisturbed crystal lies about 2.0 eV higher, and would have a higher solution energy, a stronger binding to vacancies and perhaps a lower barrier, by up to that much. Ta has 2 kinds of site, and its lowest vacancy found is on the Wyckoff site 2d alone, and on the site 1a with the guest, so the binding energy includes that move. That vacancy isn't a plain one: with the guest a host atom leaves its site. The guest is hardly bound, or repelled, at the places tried near that vacancy, and one further off may bind it more. Its own record lists a doubt.", "r²SCAN+rVV10": -0.69, "PBEsol": -0.38, "RPBE": -0.85}, {"member": "O", "note": "Ta has 2 kinds of site, and its lowest vacancy found is on the Wyckoff site 2d with or without the guest. Its own record lists a doubt.", "r²SCAN+rVV10": 0.23, "PBEsol": 0.25, "RPBE": 0.31}, {"member": "F", "note": "Ta has 2 kinds of site, and its lowest vacancy found is on the Wyckoff site 2d with or without the guest. Its own record lists a doubt.", "r²SCAN+rVV10": 1.91, "PBEsol": 1.89, "RPBE": 1.85}, {"member": "P", "note": "Ta has 2 kinds of site, and its lowest vacancy found is on the Wyckoff site 2d alone, and on the site 1a with the guest, so the binding energy includes that move. Its own record lists a doubt.", "r²SCAN+rVV10": 3.87, "PBEsol": 4.2, "RPBE": 3.04}, {"member": "S", "note": "Ta has 2 kinds of site, and its lowest vacancy found is on the Wyckoff site 2d alone, and on the site 1a with the guest, so the binding energy includes that move. Its own record lists a doubt.", "PBEsol": 2.64, "RPBE": 1.83}, {"member": "Cl", "note": "Ta has 2 kinds of site, and its lowest vacancy found is on the Wyckoff site 2d alone, and on the site 1a with the guest, so the binding energy includes that move. Its own record lists a doubt.", "r²SCAN+rVV10": 3.79, "PBEsol": 3.88, "RPBE": 3.35}, {"member": "Ar", "note": "Ta has 2 kinds of site, and its lowest vacancy found is on the Wyckoff site 2d alone, and on the site 1a with the guest, so the binding energy includes that move. Its own record lists a doubt.", "r²SCAN": 7.24, "r²SCAN+rVV10": 7.35, "PBEsol": 7.26, "RPBE": 6.85}, {"member": "Br", "note": "Ta has 2 kinds of site, and its lowest vacancy found is on the Wyckoff site 2d alone, and on the site 1a with the guest, so the binding energy includes that move. Its own record lists a doubt.", "r²SCAN": 4.95, "r²SCAN+rVV10": 5.15, "PBEsol": 5.27, "RPBE": 4.52}, {"member": "I", "note": "Ta has 2 kinds of site, and its lowest vacancy found is on the Wyckoff site 2d alone, and on the site 1a with the guest, so the binding energy includes that move. Its own record lists a doubt.", "r²SCAN": 7.66, "r²SCAN+rVV10": 7.95, "PBEsol": 8.01, "RPBE": 6.88}]}]}